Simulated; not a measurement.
{"property": "energy of slip along a plane", "host": "Pb", "host_structure": "fcc", "slip": "slip by 1/2[1 1 0] on (0 0 1)", "series": ["The slip by 1/2[1 1 0] on (0 0 1) in fcc crystals", "Slip in fcc Pb"], "definition": "It's the generalised stacking-fault energy: the excess over the perfect crystal, for each unit of area, as the crystal above a plane slips on that below. Its highest value is the unstable fault energy, and isn't a dislocation's Peierls barrier. On the straight path the atoms and the cell relax only along the normal. Its second half mirrors its first. No atom relaxes along the vector, and the plane keeps its smallest cell, so a lower route may exist.", "method": "r²SCAN, with plane waves and PAW, in a leaning periodic cell of 9 atoms with no vacuum, and one slip plane in its 22 Å. The learned potential PET-MAD mapped 143 shifts, up to 1.2 Å to either side of the straight path. It found no route over 4% lower, and r²SCAN's top fell by under 2% when it was shaken and freed sideways. The plane waves faded out smoothly about a cutoff of 330 eV, with Gaussian smearing of 0.2 eV, and energies are taken to zero width. It was relaxed on 24×24×4 (generalised) k-points, and its energy is on 34×34×6 (generalised). The DFT code's search for lower electronic states ran on each final structure, and included magnetic ones. PBEsol, RPBE and LDA repeated the highest points as single points on r²SCAN's structures, at 300, 300 and 300 eV. The structures were scaled by 0.988 for PBEsol, 1.022 for RPBE and 0.977 for LDA, which brings the pure host to that functional's own volume. There is no spin–orbit coupling, and no vibration or temperature. Neighbours are listed out to 4.31 Å, or to 1.22 times the nearest one's distance if that is more.", "known_errors": "The energy of slip hasn't been checked against measurements. Cells half as long again moved six curves' tops by 0.3% on average. A search on a wider grid, with about four times the points, found no lower unbroken path for any of 20 curves drawn at random.", "geometry_r2SCAN": {"vector_in_the_printed_cells_ang": [0.0, 3.532, 0.0], "its_length_ang": 3.532, "gap_between_the_atomic_planes_ang": 2.498}, "straight_path": {"highest_energy_mJ_per_m2": {"r2SCAN": 145, "PBEsol": 207, "RPBE": 159, "LDA": 204}, "agreement": "The methods agree on the sign. They span 62, or 35% of their mean size.", "its_share_of_the_vector": 0.5, "steepest_slope_r2SCAN_GPa": 1.42, "curve_r2SCAN": {"share_of_the_vector": [0.083, 0.167, 0.25, 0.333, 0.417, 0.5], "energy_mJ_per_m2": [18.6, 58.4, 96.0, 124, 140, 145], "restoring_stress_GPa": [1.15, 1.36, 1.09, 0.72, 0.35, 0.0], "expansion_along_the_normal_ang": [0.03, 0.1, 0.18, 0.23, 0.27, 0.28], "shortest_distance_across_the_plane_ang": ["Pb–Pb 3.43", "Pb–Pb 3.40", "Pb–Pb 3.39", "Pb–Pb 3.39", "Pb–Pb 3.39", "Pb–Pb 3.39"]}, "at_the_highest_point_r2SCAN": {"on_the_coarser_mesh_mJ_per_m2": 143, "nearest_inequivalent_atoms": [{"element": "Pb", "height_ang": -3.87, "neighbours_ang": "4 Pb at 3.481, 4 Pb at 3.532, 4 Pb at 3.546", "bader_charge_e": 0.02}, {"element": "Pb", "height_ang": -1.44, "neighbours_ang": "2 Pb at 3.386, 4 Pb at 3.481, 4 Pb at 3.532", "bader_charge_e": -0.02}], "cell_ang": [[3.532, 0.0, 0.0], [0.0, 3.532, 0.0], [-1.766, 0.0, 22.763]], "atoms_ang": ["Pb 1.766 1.766 1.098", "Pb 0.000 0.000 3.588", "Pb 1.766 1.766 6.105", "Pb 0.000 0.000 8.530", "Pb 1.766 0.000 11.419", "Pb 0.000 1.766 13.844", "Pb 1.766 0.000 16.361", "Pb 0.000 1.766 18.851", "Pb 1.766 0.000 21.356"]}}, "perfect_crystal_r2SCAN": {"space_group": "Fm-3m (225)", "unstrained_cell_to_which_the_indices_refer": {"a_ang": 4.995, "b_ang": 4.995, "c_ang": 4.995, "alpha": 90.0, "beta": 90.0, "gamma": 90.0}, "bulk_modulus_at_fixed_shape_and_sites_GPa": 44, "atoms": [{"element": "Pb", "neighbours_ang": "12 Pb at 3.532", "bader_charge_e": 0.0}]}, "run_times": ["r²SCAN relaxation of the perfect crystal, in the DFT code (1 atoms): 9 s on 8 vCPUs (AMD EPYC).", "a search of paths of slip on the learned potential PET-MAD (5 atoms): 17 s on 16 vCPUs (AMD EPYC).", "r²SCAN single points of the perfect crystal, in the DFT code (9 atoms): 174 s on 8 vCPUs (AMD EPYC 9755).", "r²SCAN relaxations and single points along a slip, in the DFT code (9 atoms): 3,059 s on 16 vCPUs (AMD EPYC 9755).", "r²SCAN relaxations and single points along a slip, in the DFT code, in which at least one calculation stopped for want of memory (9 atoms): 821 s on 16 vCPUs (AMD EPYC 9755).", "PBEsol search for the perfect crystal's volume, in the DFT code (1 atoms): 9 s on 8 vCPUs (Intel Xeon).", "PBEsol single points on r²SCAN's structures, in the DFT code (9 atoms): 151 s on 16 vCPUs (AMD EPYC 9755).", "RPBE search for the perfect crystal's volume, in the DFT code (1 atoms): 13 s on 8 vCPUs (Intel Xeon).", "RPBE single points on r²SCAN's structures, in the DFT code (9 atoms): 160 s on 16 vCPUs (AMD EPYC 9755).", "LDA search for the perfect crystal's volume, in the DFT code (1 atoms): 8 s on 8 vCPUs (Intel Xeon).", "LDA single points on r²SCAN's structures, in the DFT code (9 atoms): 138 s on 16 vCPUs (Intel Xeon 6975P-C)."]}